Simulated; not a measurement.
{"material": "amorphous Ge₃₂Ga₉Se₅₉", "family": "chalcogenide glasses", "design": {"Ge": 32, "As": 0, "Sb": 0, "Si": 0, "Ga": 9, "chalcogens": {"Se": 100}}, "nominal_atomic_percent": {"Ge": 32, "Ga": 9, "Se": 59.0}, "method": "One small cell of this glass, which a learned potential quenched from the melt. r²SCAN-D3 in the DFT code relaxed the atoms without spin, in a cell whose volume the potential had set, and HSE06 was run on the result. A gap lies between a cell's highest filled and lowest empty levels at Γ. The gap without tail states leaves about four orbitals per hundred atoms out of each band. The formation energy is from the elements' crystals, with no correction. The quench is many orders of magnitude faster than any real melt's, and the glass has no hydrogen or pores, so a deposited film may be denser or lighter. This composition may crystallise or unmix when it is really melted. In tests r²SCAN-D3 lowered the potential's resting cells by 20 to 75 meV/atom, so the potential's structures are approximate.", "check_against_measurements": "None of these values has been checked against measurements.", "atoms_in_the_cell": {"Ga": 8, "Ge": 26, "Se": 48}, "shows_crystalline_order": false, "formation_energy_ev_per_atom": -0.272, "r2scan_gap_ev": 1.012, "r2scan_gap_without_tail_states_ev": 1.604, "hse06_gap_ev": 1.416, "hse06_gap_without_tail_states_ev": 2.1, "relaxation": {"converged": true, "steps": 9, "energy_change_ev": -1.702, "largest_force_left_ev_per_angstrom": 0.038}, "structure_from_the_learned_potential": {"cubic_cell_side_angstrom": 13.189, "positions_angstrom": {"Ga": [[0.132, 4.34, 4.992], [7.182, 3.883, 2.57], [10.659, 4.978, 1.37], [12.835, 7.844, 8.131], [5.313, 6.841, 2.288], [12.055, 12.51, 10.676], [13.097, 1.875, 7.971], [3.827, 3.771, 3.946]], "Ge": [[1.19, 12.633, 0.323], [11.514, 1.376, 4.199], [2.449, 9.429, 6.012], [4.35, 3.719, 9.872], [4.756, 7.244, 12.054], [9.768, 11.732, 5.789], [11.398, 5.992, 10.933], [11.144, 0.531, 1.329], [1.727, 1.592, 11.22], [4.09, 3.432, 0.362], [7.941, 2.435, 8.598], [4.155, 10.065, 0.996], [9.271, 8.397, 5.874], [9.322, 12.564, 12.004], [6.563, 10.688, 6.776], [11.347, 7.118, 3.453], [9.123, 6.769, 9.034], [1.417, 7.738, 4.429], [3.703, 11.596, 5.925], [2.45, 3.94, 8.047], [12.145, 11.427, 6.638], [6.413, 13.008, 0.237], [3.663, 9.163, 9.256], [6.665, 6.097, 8.51], [2.332, 0.565, 5.318], [6.001, 3.096, 6.105]], "Se": [[0.169, 7.19, 10.38], [0.126, 12.673, 4.89], [10.473, 8.716, 7.996], [0.836, 10.03, 7.812], [7.279, 0.001, 11.06], [6.588, 7.14, 0.292], [6.92, 8.331, 6.363], [6.524, 3.532, 0.319], [4.287, 4.769, 6.106], [8.903, 12.438, 1.16], [9.505, 3.253, 2.537], [1.282, 12.318, 11.013], [3.15, 12.164, 1.604], [9.963, 7.257, 1.575], [10.076, 6.275, 5.265], [3.463, 5.201, 11.68], [5.797, 11.722, 4.794], [6.269, 10.54, 0.084], [10.673, 4.92, 8.923], [2.934, 8.68, 12.674], [5.799, 1.458, 7.758], [12.453, 11.625, 1.156], [0.671, 6.271, 6.411], [11.638, 0.017, 8.354], [8.097, 4.013, 6.612], [9.27, 10.047, 4.178], [9.458, 7.27, 11.371], [2.246, 1.391, 7.606], [3.79, 7.888, 7.198], [1.074, 1.833, 0.31], [11.848, 4.381, 12.575], [10.953, 1.156, 11.91], [5.737, 2.198, 3.85], [0.425, 3.181, 9.963], [4.699, 11.366, 8.251], [10.5, 10.763, 11.105], [8.418, 11.704, 7.771], [6.795, 4.196, 10.197], [4.102, 1.569, 11.015], [12.577, 9.037, 4.053], [3.411, 5.302, 2.121], [12.824, 5.323, 2.814], [6.846, 5.877, 3.801], [4.299, 8.879, 3.064], [9.258, 0.627, 4.813], [5.889, 8.094, 10.106], [11.752, 3.045, 6.262], [1.682, 2.66, 3.967]]}}, "structure_relaxed_by_dft": {"cubic_cell_side_angstrom": 13.189, "positions_angstrom": {"Ga": [[13.174, 4.512, 5.08], [7.183, 4.02, 2.553], [10.55, 5.077, 1.418], [12.537, 7.704, 8.043], [5.254, 6.916, 2.384], [12.038, 12.488, 10.619], [0.139, 1.932, 7.896], [3.795, 3.958, 3.977]], "Ge": [[1.074, 12.526, 0.391], [11.846, 1.449, 4.11], [2.461, 9.407, 6.025], [4.361, 3.731, 9.892], [4.741, 7.167, 12.078], [9.939, 11.652, 5.744], [11.366, 6.026, 11.026], [11.045, 0.608, 1.103], [1.671, 1.545, 11.294], [4.054, 3.443, 0.48], [7.982, 2.398, 8.73], [4.206, 9.98, 0.971], [9.124, 8.262, 5.887], [9.252, 12.466, 11.84], [6.641, 10.721, 6.8], [11.382, 7.31, 3.385], [9.029, 6.574, 9.115], [1.561, 7.7, 4.38], [3.615, 11.664, 6.335], [2.652, 4.139, 7.904], [12.318, 11.555, 6.581], [6.372, 12.98, 0.236], [3.742, 9.206, 9.454], [6.669, 5.931, 8.285], [2.557, 0.657, 5.196], [6.086, 3.011, 6.118]], "Se": [[13.188, 7.39, 10.327], [0.274, 12.689, 4.812], [10.226, 8.605, 8.026], [0.572, 9.971, 7.711], [7.199, 13.091, 10.98], [6.493, 7.048, 0.358], [6.809, 8.315, 6.475], [6.473, 3.394, 0.391], [4.418, 4.793, 6.194], [8.936, 12.304, 1.003], [9.479, 3.289, 2.536], [1.256, 12.315, 11.054], [3.227, 12.2, 1.289], [10.006, 7.42, 1.488], [10.092, 6.283, 5.133], [3.405, 5.154, 11.719], [5.657, 11.794, 4.984], [6.192, 10.503, 13.078], [10.708, 4.871, 9.026], [2.892, 8.528, 12.782], [5.888, 1.386, 7.747], [12.295, 11.572, 1.092], [0.656, 6.35, 6.472], [11.801, 0.079, 8.286], [8.141, 3.978, 6.651], [9.287, 9.966, 4.247], [9.354, 7.235, 11.379], [2.459, 1.511, 7.551], [3.56, 7.861, 7.437], [0.958, 1.725, 0.389], [11.915, 4.52, 12.718], [10.837, 1.116, 11.692], [5.668, 2.297, 3.848], [0.361, 3.049, 10.04], [4.957, 11.246, 8.444], [10.56, 10.696, 10.946], [8.585, 11.726, 7.699], [6.736, 4.161, 10.218], [4.025, 1.584, 11.041], [12.769, 9.11, 3.942], [3.384, 5.384, 2.118], [12.705, 5.382, 2.865], [6.849, 5.983, 3.831], [4.343, 9.015, 3.122], [9.639, 0.425, 4.516], [5.82, 7.978, 10.126], [11.807, 2.954, 6.293], [1.637, 2.938, 4.14]]}}, "run_times": ["a learned potential's quench at 0.5 K/ps in LAMMPS, 4 melts to a run, 4 runs (400 atoms): 9,061 to 9,252 s each on 4 vCPUs (AMD EPYC).", "a learned potential's quench of 6 small cells in LAMMPS (82 atoms): 373 s on 4 vCPUs (AMD EPYC).", "r²SCAN-D3 relaxation, 6 runs (77 to 82 atoms): 92 to 329 s each on 16 vCPUs (AMD EPYC, Intel Xeon).", "r²SCAN-D3 single point, 6 runs (77 to 82 atoms): 9 to 16 s each on 16 vCPUs (AMD EPYC).", "HSE06 single point, 6 runs (77 to 82 atoms): 28 to 50 s each on 16 vCPUs (AMD EPYC, Intel Xeon)."]}